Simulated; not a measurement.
{"series": "Adsorption of compounds of Al on fluorinated anatase TiO₂(001), with 4.7 terminal F per nm²", "what_changes": "the ligands", "about": "These values are gathered from the members' own records, and the series may have further members that aren't given here. A pair of members is compared in the methods that have both. The methods disagree on it if two put it in opposite orders, each by more than any stated margin, and it's otherwise too close to tell if one is within that margin. Signs are counted likewise. A percentage is null where the mean size is within the margin. Agreement between methods doesn't show that they're right.", "quantities": [{"quantity": "adsorption energy, in eV", "methods_and_checks": ["Plane-wave PAW DFT, with one adsorbate in a periodic slab's cell. A learned potential proposed the poses, r²SCAN+rVV10 relaxed the best, and the other functionals took its lowest structure, which they relaxed again on metals and left as it was elsewhere, so another form may be lower in them. Each value is for the lowest structure found in which the adsorbate stays whole, counted from the clean slab and the free adsorbate, and is negative for binding. A member that reacted in every start, or in effect in its lowest structure, is missing. Reactions weren't searched for and no barrier was calculated, so a member with no remark on a lower product may be only metastable too. Members can also differ in their cell, as each one's coverage shows, and unlike surfaces in their slab's thickness and in how fully they're ended."], "members": [{"member": "AlCl3", "note": "0.8 per nm²; Cl bonded to the surface's Ti at 2.42 Å; counted from the monomer, though its vapour can be largely dimers; its class is unchecked against measurements", "r²SCAN+rVV10": -1.97, "rev-vdW-DF2": -1.43, "RPBE-D3": -0.95, "HSE06-D3": -1.62, "ωB97M-V": -1.82}, {"member": "AlMe2Cl", "note": "0.8 per nm²; Cl bonded to the surface's Ti at 2.40 Å; counted from the monomer, though its vapour can be largely dimers; its class is unchecked against measurements", "r²SCAN+rVV10": -1.66, "rev-vdW-DF2": -1.36, "RPBE-D3": -1.15, "HSE06-D3": -1.55, "ωB97M-V": -1.57}, {"member": "AlMe3", "note": "0.8 per nm²; C bonded to the surface's Ti at 2.29 Å; counted from the monomer, though its vapour can be largely dimers; the search also met a lower product of a reaction, at -3.07 eV in r²SCAN+rVV10; that product may have a partly filled band, so its energy may depend more than usual on the coverage; its class is unchecked against measurements; its own record has a doubt", "r²SCAN+rVV10": -1.48, "rev-vdW-DF2": -1.11, "RPBE-D3": -1.07, "HSE06-D3": -1.43, "ωB97M-V": -1.41}], "agreement": {"margin": 0.05, "all methods": {"on_each_member's_sign": {"agree": 3, "disagree": 0}, "on_each_pair's_order": {"agree": 1, "disagree": 2}}, "rev-vdW-DF2 against r²SCAN+rVV10": {"on_each_member's_sign": {"agree": 3, "disagree": 0}, "on_each_pair's_order": {"agree": 3, "disagree": 0}, "mean_difference": 0.403, "mean_absolute_difference_as_percent_of_the_mean_size": 23.7, "mean_absolute_difference_in_changes_between_members_as_percent_of_their_mean_size": 49.0}, "RPBE-D3 against r²SCAN+rVV10": {"on_each_member's_sign": {"agree": 3, "disagree": 0}, "on_each_pair's_order": {"agree": 1, "disagree": 2}, "mean_difference": 0.647, "mean_absolute_difference_as_percent_of_the_mean_size": 38.0, "mean_absolute_difference_in_changes_between_members_as_percent_of_their_mean_size": 124.5}, "HSE06-D3 against r²SCAN+rVV10": {"on_each_member's_sign": {"agree": 3, "disagree": 0}, "on_each_pair's_order": {"agree": 3, "disagree": 0}, "mean_difference": 0.17, "mean_absolute_difference_as_percent_of_the_mean_size": 10.0, "mean_absolute_difference_in_changes_between_members_as_percent_of_their_mean_size": 61.2}, "ωB97M-V against r²SCAN+rVV10": {"on_each_member's_sign": {"agree": 3, "disagree": 0}, "on_each_pair's_order": {"agree": 3, "disagree": 0}, "mean_difference": 0.103, "mean_absolute_difference_as_percent_of_the_mean_size": 6.1, "mean_absolute_difference_in_changes_between_members_as_percent_of_their_mean_size": 16.3}}}]}